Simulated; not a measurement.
{"film": "amorphous Ga–Zn oxide (Ga:Zn = 2:1)", "defect": "one added O", "series": "Added O atoms in amorphous Ga–Zn oxide (Ga:Zn = 2:1), from site to site", "method": "Plane-wave PAW DFT in our DFT code, at the one k-point (¼, ¼, ¼) and at the film's own fixed lattice. r²SCAN found the structures, with the middle of a smooth cutoff at 330 eV in the searches and then at 540 eV. HSE06, DD-PBE0 and HISS are single points at those structures, at 510 eV. DD-PBE0 has 1/ε∞ = 0.313 of exact exchange, by the film's calculated ε∞, and HISS is a double range-separated hybrid. An even number of electrons was relaxed without spin, and then tested for a lower magnetic state in r²SCAN, but in the hybrids only at a peroxide's saddles with a narrow gap. \"HSE06, relaxed\" is no single point, but has each structure converged again in HSE06. At each charge DFT relaxed starting structures about the site. Where a first round of those gave a form of the wanted sort, with an even number of electrons, a learned potential proposed more. The lowest form of that sort was taken, which needn't be the lowest in the cell. Where hops were searched, it then settled, step by step, into any lower minimum that it reaches with its charge kept, either over less than 0.2 eV or, if that minimum is no hop away, by a way no higher than its lowest hop. The film wasn't annealed about it. At −2 the added O is an oxide ion like the rest, and is taken to be the one that is left over when all O are matched to the perfect film's sites by the least movement. At 0 two O are bonded, as a peroxide. The first starts lay within about 3.5 Å of the chosen O, and were followed wherever they relaxed to. The charge −1, which has one hole within 4.2 Å of the added O, was searched from their forms. A single hole counts as trapped if two atoms have at least 0.45 of its spin in r²SCAN, by Hirshfeld's moments. r²SCAN tends to spread a hole, and to distort the film too little about it. It may find none where a hybrid would, and the hybrids' single points may bind one too weakly. That, or a missed form, would make the correlation energy U too low. So a hole was also relaxed in HSE06 directly, with the metals pushed back from one O near the defect, and the spin set there. It began from r²SCAN's lowest minimum, or from the form with no hole, and r²SCAN's starts may include its result. In \"HSE06, relaxed\", levels and comparisons between sites take the lower of the two forms, unless that hole went over 4.2 Å away. Where it's over 0.1 eV the lower, those comparisons leave out the other methods' values that involve this charge, as a film's means always do. They leave out those values in every method where HSE06's hole didn't stay at the defect, and r²SCAN's lies over 0.2 eV above one that spread or went elsewhere. A hop moves the defect by over 1.5 Å, or changes which anions are bonded to each other. It keeps its charge all the way, and in r²SCAN has a barrier back of at least 0.15 eV. Ways on which the charge leaves for a band weren't aimed at, and don't count. An oxide ion often moves by pushing on the next, so any O within 3 Å of it may make that move. But where the spare's own place moves no more than 1.5 Å, it's called a rearrangement, and isn't ranked among the ion's hops. A peroxide's paths were searched without spin, so a lower one on which its two holes part would be missed. A hop's barrier is r²SCAN's highest saddle over the start, with no zero-point energy or correction for images. Where it has several, those within 0.1 eV of that one were tested too, and some lower ones, as where its prefactor is large. So was every saddle at which a peroxide's bond is over 1.6 Å long, or shared with a third O, as the hybrids raise those. Its rate adds the waiting time over any of them that lengthens the wait by a quarter or more in some method. An untested one may still be the slowest. A rate is along that one way, and counts no time in any minimum but the start. A hop's end may fall further. A single hop may be undone, so these aren't the activation energies of diffusion. Climbing-image nudged elastic bands (NEBs) ran towards the likeliest neighbouring minima. A saddle was sought at each hump, and any that converged was relaxed down both sides, until saddles, or NEBs with no hump, joined the two ends, or a few rounds had run. The lowest hops found are given, with each sort of end in turn. Rates are from harmonic transition-state theory with quantum modes and no thermal expansion, times Skodje and Truhlar's tunnelling factor for a parabolic barrier. A prefactor is one saddle's rate divided by exp(−barrier/kT), so it includes the zero-point energy, which the barrier leaves out. Every method's rate has r²SCAN's prefactor, in which any other mode within 15 cm⁻¹ of zero counts as 15. The modes are the whole cell's, at the lower cutoff. Structures and charges are r²SCAN's. A way that was still unjoined after a few rounds of NEBs was dropped, unless those put it under every joined hop, in which case more were run. In, Ga and Zn count as bonded to O, F or N within 2.65, 2.35 and 2.5 Å, and to Cl within 0.35 more. Two anions are bonded within 2.1 Å, or 2.3 with Cl. A metal's count of O leaves out an added O₂. Its bond to O is broken or made if it passes that length by 0.15 Å on both sides.", "film's_making": "The film is modelled by 8 cubic, periodic and stoichiometric cells of 168 atoms, with no surface and no hydrogen of their own. A learned potential cooled each from a melt, at 10 K/ps from 1,900 to 700 K, at no pressure. r²SCAN relaxed the cells to zero pressure, though a cube keeps a shear stress of about 1 GPa, and aged them: it put a vacancy (neutral, and +2) or a proton at each O, or a hydride beside each metal atom, relaxed, undid that and relaxed again, and kept any form that was over 0.04 eV lower with no O–O or metal–metal bond. A wider search can still find lower ones. A sputtered or ALD film isn't made so, and its structure may differ.", "known_errors": "At 14 sites of seven such defects in two compositions, r²SCAN's search was repeated with about twice the starts and paths. Two, of F and Cl in an O's place, found lower starts and hadn't ended. Of the others' 14 lowest barriers, eight stayed within 0.05 eV, and six fell, by 3 to 23%, so a lower hop is often missed. Converged again in cells four times as large, in r²SCAN at the lower cutoff, 13 barriers moved by 0.06 eV (root mean square; 4% of their mean), and one of them by about 20%. Another, which moves 26 atoms, didn't converge there. At the same structures, 94 r²SCAN barriers, none of them O₂'s, differed in VASP by 0.05 eV (root mean square; 4% of their mean), and the oxide ion's by 9%. Against the RPA at the same structures, 131 barriers of F, Cl, N₂ and the oxide ion differed by 8% in r²SCAN, 4% in HSE06, 5% in DD-PBE0 and 14% in HISS (root mean squares, over their mean of 1.3 eV). But 31 of a peroxide were on average 5% under the RPA's in r²SCAN, and 28% over it in HSE06, 33% in DD-PBE0 and 55% in HISS. These defects' prefactors weren't tested, and nor was the harmonic approximation.", "lab_check": "We know of no measured barrier or rate that is surely this defect's, so these values are unchecked.", "cell": {"atoms": "Ga48 Zn24 O96", "side_Å": 12.94, "film's_density_g/cm³": 5.08}, "site": "cell 8, site 138, an O that was chosen at random, apart from its cell's others, though its defect then led to a lower form of the cell", "charges": [{"charge": "−2", "start": {"it_is": "an oxide ion", "its_anions": [{"atom": "O", "its_metals_(and_how_many_O_each_has)": "Zn at 1.93 Å (4 O), Zn at 1.96 Å (4 O), Ga at 2.04 Å (5 O), Zn at 2.09 Å (5 O)", "Bader_charge_e": -1.3}]}, "other_charges'_lowest_forms,_with_electrons_at_the_conduction_edge": {"0": {"away_Å": 2.5, "over_this_start,_with_that_move_but_no_barrier_eV": {"r²SCAN": 2.76, "HSE06": 3.17, "DD-PBE0": 4.25, "HISS": 3.9, "HSE06, relaxed": 3.18}}, "−1": {"away_Å": 0.8, "over_this_start,_with_that_move_but_no_barrier_eV": {"r²SCAN": 1.27, "HSE06": 1.68, "DD-PBE0": 2.23, "HISS": 2.06, "HSE06, relaxed": 1.68}}}, "search": "22 relaxations at neighbouring places, 13 NEBs and 18 saddles, some of which may be the same", "hops": [{"hop": "the spare oxide ion moves on", "the_spare's_place_moves,_whichever_O_takes_it,_by_Å": 4.41, "saddles_on_the_way": 2, "film's_change": {"furthest_move": "O by 2.17 Å", "move_over_0.5_Å": "4 O and 4 Zn", "bonds_broken": "2 Ga–O and 2 Zn–O", "bonds_made": "3 Ga–O and 1 Zn–O"}, "saddle": {"its_unstable_mode_moves_most": "O", "moving_O's_metals": "Zn at 1.84 Å (3 O), Zn at 1.93 Å (5 O)", "atoms_within_3.5_Å_of_the_moving_O_xyz": "O 0.00 0.00 0.00; Zn 1.28 -0.85 1.01; Zn 0.48 1.84 -0.28; Ga 1.14 -0.12 -2.44; O 2.25 1.00 -1.34; Ga -2.66 0.82 0.54; O -1.67 2.30 -0.11; O -0.61 -0.60 -2.74; Ga -1.36 -2.09 -1.98; O -0.15 -3.06 -0.95; O -2.73 -0.64 1.72; O 1.02 2.86 1.33; O 2.28 -2.40 0.43; O 1.88 -0.39 2.80", "imaginary_wavenumber_cm⁻¹": 131}, "end": {"it_is": "an oxide ion", "its_anions": [{"atom": "O", "its_metals_(and_how_many_O_each_has)": "Zn at 1.91 Å (3 O), Ga at 1.97 Å (5 O), Zn at 2.01 Å (5 O)", "Bader_charge_e": -1.28}]}, "end_over_the_start_eV": {"r²SCAN": 0.11, "HSE06": 0.16, "DD-PBE0": 0.25, "HISS": 0.33, "HSE06, relaxed": 0.16}, "barrier_eV": {"r²SCAN": 0.58, "HSE06": 0.62, "DD-PBE0": 0.69, "HISS": 0.74, "HSE06, relaxed": 0.62}, "barrier's_range_across_methods": {"eV": 0.16, "percent_of_their_mean": 25}, "zero-point_change_eV": -0.05, "other_saddles_that_slow_it": [{"over_r²SCAN's_highest_eV": {"r²SCAN": -0.19, "HSE06": -0.22, "DD-PBE0": -0.27, "HISS": -0.32}, "imaginary_wavenumber_cm⁻¹": 75, "zero-point_change_eV": -0.01, "prefactor_THz": {"100 °C": 5.6, "250 °C": 5.6, "400 °C": 5.6}}], "rates": {"100 °C": {"prefactor_THz": 130.0, "log10_of_the_rate_per_second": {"r²SCAN": 6.2, "HSE06": 5.7, "DD-PBE0": 4.8, "HISS": 4.1, "HSE06, relaxed": 5.7}, "range_in_decades": 2.1}, "250 °C": {"prefactor_THz": 120.0, "log10_of_the_rate_per_second": {"r²SCAN": 8.3, "HSE06": 8.0, "DD-PBE0": 7.4, "HISS": 6.9, "HSE06, relaxed": 8.0}, "range_in_decades": 1.4}, "400 °C": {"prefactor_THz": 110.0, "log10_of_the_rate_per_second": {"r²SCAN": 9.4, "HSE06": 9.2, "DD-PBE0": 8.8, "HISS": 8.4, "HSE06, relaxed": 9.2}, "range_in_decades": 1.0}}, "notes": ["Its rates count the other saddle given too, while the barrier and the prefactor beside them are those of r²SCAN's highest alone. A height over it is from single points at both saddles, as the search left them, with spin tested only at a narrow gap. Relaxed HSE06 takes HSE06's."]}, {"hop": "the spare oxide ion moves on", "the_spare's_place_moves,_whichever_O_takes_it,_by_Å": 4.79, "saddles_on_the_way": 3, "film's_change": {"furthest_move": "O by 2.85 Å", "move_over_0.5_Å": "5 O and 4 Zn", "bonds_broken": "4 Ga–O and 3 Zn–O", "bonds_made": "4 Ga–O and 4 Zn–O"}, "saddle": {"its_unstable_mode_moves_most": "O", "moving_O's_metals": "Zn at 1.82 Å (3 O), Ga at 1.83 Å (5 O)", "atoms_within_3.5_Å_of_the_moving_O_xyz": "O 0.00 0.00 0.00; Zn -0.74 -1.60 0.45; Ga -1.29 1.09 -0.72; O -2.33 0.90 0.95; O -0.35 0.65 -2.58; O 2.22 1.18 -1.33; Ga 1.39 0.60 2.42; O 0.85 -1.19 2.49; Ga 0.29 -1.05 -2.71; O 0.70 -2.85 0.22; Ga 2.87 -0.46 -0.94; O 1.85 2.08 1.39; O -1.06 2.92 -0.91; Ga -1.78 0.91 2.65; O 2.02 -1.47 -2.20; Ga 1.88 -2.47 1.55; O 3.11 -1.33 0.74", "imaginary_wavenumber_cm⁻¹": 92}, "end": {"it_is": "an oxide ion", "its_anions": [{"atom": "O", "its_metals_(and_how_many_O_each_has)": "Ga at 1.80 Å (4 O), Ga at 1.88 Å (5 O), Zn at 1.91 Å (5 O)", "Bader_charge_e": -1.31}]}, "end_over_the_start_eV": {"r²SCAN": 0.15, "HSE06": 0.07, "DD-PBE0": 0.0, "HISS": -0.11, "HSE06, relaxed": 0.06}, "barrier_eV": {"r²SCAN": 1.06, "HSE06": 1.07, "DD-PBE0": 1.07, "HISS": 1.05, "HSE06, relaxed": 1.07}, "barrier's_range_across_methods": {"eV": 0.02, "percent_of_their_mean": 2}, "zero-point_change_eV": 0.02, "other_saddles_that_slow_it": [{"over_r²SCAN's_highest_eV": {"r²SCAN": -0.06, "HSE06": -0.04, "DD-PBE0": -0.02, "HISS": 0.07}, "imaginary_wavenumber_cm⁻¹": 96, "zero-point_change_eV": -0.02, "prefactor_THz": {"100 °C": 8.9, "250 °C": 8.5, "400 °C": 8.4}}, {"over_r²SCAN's_highest_eV": {"r²SCAN": -0.08, "HSE06": -0.08, "DD-PBE0": -0.07, "HISS": -0.01}, "imaginary_wavenumber_cm⁻¹": 98, "zero-point_change_eV": 0.0, "prefactor_THz": {"100 °C": 12.0, "250 °C": 13.0, "400 °C": 13.0}}], "rates": {"100 °C": {"prefactor_THz": 23.0, "log10_of_the_rate_per_second": {"r²SCAN": -1.2, "HSE06": -1.4, "DD-PBE0": -1.5, "HISS": -2.2, "HSE06, relaxed": -1.4}, "range_in_decades": 1.0}, "250 °C": {"prefactor_THz": 28.0, "log10_of_the_rate_per_second": {"r²SCAN": 2.9, "HSE06": 2.7, "DD-PBE0": 2.6, "HISS": 2.1, "HSE06, relaxed": 2.7}, "range_in_decades": 0.8}, "400 °C": {"prefactor_THz": 31.0, "log10_of_the_rate_per_second": {"r²SCAN": 5.1, "HSE06": 4.9, "DD-PBE0": 4.8, "HISS": 4.5, "HSE06, relaxed": 4.9}, "range_in_decades": 0.6}}, "notes": ["Its rates count the other saddles given too, while the barrier and the prefactor beside them are those of r²SCAN's highest alone. A height over it is from single points at both saddles, as the search left them, with spin tested only at a narrow gap. Relaxed HSE06 takes HSE06's."]}], "barriers_of_the_other_hops_that_were_found,_in_r²SCAN_at_the_lower_cutoff_eV": [1.19, 1.35, 2.22]}, {"charge": "0", "start": {"it_is": "a peroxide ion", "bonds": ["O–O at 1.516 Å"], "its_anions": [{"atom": "O", "its_metals_(and_how_many_O_each_has)": "Ga at 1.90 Å (5 O), Zn at 2.15 Å (4 O), Zn at 2.31 Å (5 O)", "Bader_charge_e": -0.74}, {"atom": "O", "its_metals_(and_how_many_O_each_has)": "Zn at 2.01 Å (5 O), Zn at 2.04 Å (4 O)", "Bader_charge_e": -0.7}]}, "other_charges'_lowest_forms,_with_electrons_at_the_conduction_edge": {"−1": {"away_Å": 2.4, "over_this_start,_with_that_move_but_no_barrier_eV": {"r²SCAN": -1.48, "HSE06": -1.49, "DD-PBE0": -2.02, "HISS": -1.84, "HSE06, relaxed": -1.5}}, "−2": {"away_Å": 2.5, "over_this_start,_with_that_move_but_no_barrier_eV": {"r²SCAN": -2.76, "HSE06": -3.17, "DD-PBE0": -4.25, "HISS": -3.9, "HSE06, relaxed": -3.18}}}, "search": "36 relaxations at neighbouring places, 22 NEBs and 26 saddles, some of which may be the same", "hops": [{"hop": "the O–O bond passes to another pair of O", "saddles_on_the_way": 1, "film's_change": {"furthest_move": "O by 1.25 Å", "move_over_0.5_Å": "1 O, 1 Ga and 1 Zn", "bonds_broken": "1 Ga–O and 1 Zn–O", "bonds_made": "1 Ga–O"}, "saddle": {"its_unstable_mode_moves_most": "O", "bonds": ["O–O at 2.042 Å", "O–O at 1.998 Å"], "its_anions": [{"atom": "O", "its_metals_(and_how_many_O_each_has)": "Ga at 1.88 Å (5 O), Zn at 1.94 Å (5 O), Zn at 2.06 Å (4 O)", "Bader_charge_e": -1.04}, {"atom": "O", "its_metals_(and_how_many_O_each_has)": "Ga at 1.93 Å (4 O), Zn at 1.97 Å (4 O), Zn at 2.00 Å (4 O)", "Bader_charge_e": -1.05}, {"atom": "O", "its_metals_(and_how_many_O_each_has)": "Zn at 2.02 Å (5 O), Zn at 2.03 Å (4 O)", "Bader_charge_e": -0.69}], "moving_O's_metals": "Zn at 2.02 Å (5 O), Zn at 2.03 Å (4 O)", "atoms_within_3.5_Å_of_the_moving_O_xyz": "O 0.00 0.00 0.00; O -1.70 -0.29 1.01; Zn -0.19 1.14 -1.66; Zn 0.97 0.75 1.62; O 1.48 0.18 -1.40; Ga -2.10 -0.98 -0.74; O -1.70 0.03 -2.20; Ga 2.76 -0.86 -0.51; O 2.70 -0.13 1.25; O -1.23 -2.63 -0.80; Zn -0.98 -1.30 2.58; O 0.34 2.52 1.96; O 1.84 -2.49 -0.97; O 0.86 -0.56 3.13; Zn -2.69 1.35 1.47; Ga 0.29 -2.80 -1.87; O -0.40 2.98 -1.79", "imaginary_wavenumber_cm⁻¹": 273}, "end": {"it_is": "a peroxide ion", "bonds": ["O–O at 1.514 Å"], "its_anions": [{"atom": "O", "its_metals_(and_how_many_O_each_has)": "Ga at 2.04 Å (4 O), Zn at 2.06 Å (4 O), Zn at 2.14 Å (4 O)", "Bader_charge_e": -0.75}, {"atom": "O", "its_metals_(and_how_many_O_each_has)": "Zn at 2.02 Å (4 O), Zn at 2.07 Å (4 O)", "Bader_charge_e": -0.7}]}, "end_over_the_start_eV": {"r²SCAN": -0.03, "HSE06": 0.02, "DD-PBE0": 0.03, "HISS": 0.0, "HSE06, relaxed": 0.01}, "barrier_eV": {"r²SCAN": 0.65, "HSE06": 1.12, "DD-PBE0": 1.27, "HISS": 1.45, "HSE06, relaxed": 1.12}, "barrier's_range_across_methods": {"eV": 0.8, "percent_of_their_mean": 71}, "zero-point_change_eV": -0.06, "rates": {"100 °C": {"prefactor_THz": 16.0, "log10_of_the_rate_per_second": {"r²SCAN": 4.4, "HSE06": -2.0, "DD-PBE0": -4.0, "HISS": -6.4, "HSE06, relaxed": -1.9}, "range_in_decades": 10.7}, "250 °C": {"prefactor_THz": 12.0, "log10_of_the_rate_per_second": {"r²SCAN": 6.8, "HSE06": 2.2, "DD-PBE0": 0.8, "HISS": -0.9, "HSE06, relaxed": 2.3}, "range_in_decades": 7.7}, "400 °C": {"prefactor_THz": 10.0, "log10_of_the_rate_per_second": {"r²SCAN": 8.1, "HSE06": 4.6, "DD-PBE0": 3.5, "HISS": 2.2, "HSE06, relaxed": 4.7}, "range_in_decades": 6.0}}, "notes": ["At the saddle, in DD-PBE0 and HISS, it's at least partly spin-polarised, though the structure was found without spin."]}], "barriers_of_the_other_hops_that_were_found,_in_r²SCAN_at_the_lower_cutoff_eV": [1.23, 1.48, 1.55, 1.84], "notes": ["In r²SCAN, HSE06, DD-PBE0, HISS and relaxed HSE06, another charge's lowest form lies under the top of every hop that was found, so it may sooner change its charge in a film that has free electrons. Doing so in place may take more."]}], "note_on_the_runs": "A run of rough relaxations has up to four, with the time of all and the steps of the longest.", "run_times": ["rough r²SCAN relaxations of a search, in our DFT code, 15 runs (169 atoms): 195 to 1,275 s each on 4 vCPUs (AMD EPYC, Intel Xeon).", "rough r²SCAN bands, with their saddles and descents, in our DFT code, 35 runs (169 atoms): 511 to 3,479 s each on 4 vCPUs (AMD EPYC, AMD EPYC 9755, Intel Xeon).", "r²SCAN saddle search and single point, in our DFT code, 3 runs (169 atoms): 427 to 745 s each on 8 vCPUs (Intel Xeon).", "single points in HSE06, DD-PBE0, HISS, with the search for lower states, in our DFT code, 6 runs (169 atoms): 39 to 356 s each on one H100.", "HSE06 saddle search and single point, in our DFT code, 3 runs (169 atoms): 27 to 32 s each on one H100.", "r²SCAN relaxation and single point, in our DFT code, 3 runs (169 atoms): 270 to 358 s each on 8 vCPUs (AMD EPYC 9755, Intel Xeon).", "HSE06 relaxation and single point, in our DFT code, 3 runs (169 atoms): 22 to 25 s each on one H100.", "the whole cell's rough r²SCAN force constants, by finite differences, in our DFT code, 8 runs (169 atoms): 162 to 204 s each on one H100.", "single points in r²SCAN, HSE06, DD-PBE0, HISS, with the search for lower states, in our DFT code, 5 runs (169 atoms): 39 to 60 s each on one H100."]}